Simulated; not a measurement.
{"subject": "a clean grain boundary", "material": "RhAl (CsCl type)", "boundary": "Σ41 (540)[001] symmetric tilt boundary", "method": "Plane-wave PAW DFT in our DFT code, at 0 K, without vibrations or spin–orbit coupling. The cell is a periodic bicrystal of 144 atoms, with two equivalent boundaries about 17 Å apart. r²SCAN relaxed its atoms (to 0.01 eV/Å, from a shaken start in place of the program's test for saddles) and its third vector, with the other two held at r²SCAN's bulk lattice. The boundary's energy is the bicrystal's excess over the perfect crystal, on the same k-points in the plane. The work of separation is the energy to part one boundary into two faces in the same repeat, so it has no plastic work and no larger reconstruction. The faces are as the cut leaves them, and may keep part of the boundary. r²SCAN relaxed the faces on a coarser mesh, and their energy is on the bicrystal's. The values in PBEsol and RPBE are single points on r²SCAN's structures, scaled evenly to each method's own bulk volume. The bicrystal's mesh has 64 k-points, a Gaussian smearing of 0.15 eV is extrapolated to none, and the smooth cutoff's middle is 450 eV in r²SCAN, 450 eV in PBEsol and 450 eV in RPBE. The search for lower electronic states was on for these energies.", "search": "Potentials only proposed the structures. 6,014 trials, many with annealing, varied the grains' slide and the boundary's number of atoms, in one coincidence cell alone, at the crystal's own composition. Most ran on the learned potential NEP89, and the learned potential PET-MAD ranked the best. The first two searches, which were independent, ended on the same energy. r²SCAN relaxed 4 candidates, and this is the lowest that ended soundly, or the simplest within 0.003 J/m² plus 0.7% of it. The cut is the weakest that the potential found among 95 flat and wavy ones.", "lab_check": "Our energies of conducting compounds' boundaries have no lab check, as we found no usable measurement.", "our_tests": "These are of samples from all our crystals. Of 62 boundaries searched again, about three times as long and from other seeds, 4 fell by 3 to 5% in energy and no other by over 1%. In 30, grains 1.7 times as thick changed the energy by 1.3% on average (at most 6.5%), and the excess volume by 0.03 Å (10% of its mean). Relaxing 13 again, with no symmetry and the program's own tolerances and test for saddles, left 12 within 0.5%, while one grain of the other transformed. On six, VASP's r²SCAN was within 3% of our DFT code's in the work of separation, and in the energy within 4%, or 0.003 J/m² for a twin of 0.02.", "doubts": ["Its work of separation is an upper bound, as a larger repeat or a further search may find a weaker cut.", "Some of these results are doubtful; see the notes after them."], "geometry": {"relation": "The upper grain is the lower one turned by 180° about the boundary's normal.", "disorientation_deg": 12.7, "lower_grain's_directions": {"x": "[001]", "y": "[4-50]"}, "r²SCAN_lattice_constants_A": [2.979, 2.979, 2.979], "in_series": ["symmetric tilt about [001], at 77.3° (the tilt angle, which is 0° on (100))"]}, "boundary_energy_J_m2": {"r²SCAN": 1.347, "PBEsol": 1.31, "RPBE": 1.143}, "work_of_separation_J_m2": {"r²SCAN": 2.9, "PBEsol": 3.08, "RPBE": 2.35}, "agreement": "The methods agree on the sign of the boundary's energy, and span 15% of r²SCAN's value. The methods agree on the sign of the work of separation, and span 25% of r²SCAN's value.", "r²SCAN_plain_faces": {"about": "r²SCAN relaxed the perfect crystal's slab, 14 Å thick or more and in its smallest repeat, at the flat cut on this plane that the potential found weakest. Where the grains' planes differ, it's the mean of their two slabs. The work to those faces is the work of that cleaving less the boundary's energy.", "work_of_cleaving_the_perfect_crystal_J_m2": 4.22, "work_of_separation_to_those_faces_J_m2": 2.87}, "r²SCAN_form": {"about": "A bond joins unlike atoms within 3.22 Å, so any between like atoms go uncounted. An atom is disturbed if its nearest shells, of twelve or more atoms, lie, as a root mean square, over a tenth of the shortest bond from their places in either grain. A hole's radius is the distance from its middle to the nearest nucleus. Counts are for one boundary.", "excess_volume_A3_per_A2": 0.32, "repeat_in_coincidence_cells": 1, "repeat's_area_A2": 56.8, "the_boundary's_plane_is": "no mirror or glide plane", "disturbed_atoms_per_nm2": 24.6, "net_bonds_missing_per_nm2": 10.6, "bonds_cut_in_separation_per_nm2": 24.6, "shortest_distances_A": {"bicrystal": {"Al–Al": 2.52, "Al–Rh": 2.43, "Rh–Rh": 2.66}, "bulk": {"Al–Al": 2.98, "Al–Rh": 2.58, "Rh–Rh": 2.98}}, "roomiest_hole's_radius_A": {"bicrystal": 2.2, "bulk": 1.67}}, "r²SCAN_sites": {"about": "The 12 most disturbed of the boundary's unlike sites, and then the bulk's.", "columns": ["element", "height_over_the_boundary_A", "in_each_repeat", "bonds", "shortest_bond_A", "mean_bond_A", "voronoi_volume_A3"], "rows": [["Al", -1.17, 1, 6, 2.51, 2.63, 14.7], ["Al", 1.32, 1, 6, 2.49, 2.54, 13.9], ["Rh", 0.52, 1, 8, 2.63, 2.69, 15.8], ["Rh", -1.36, 1, 6, 2.53, 2.58, 15.4], ["Rh", 1.6, 1, 6, 2.49, 2.51, 14.3], ["Rh", 0.04, 1, 6, 2.43, 2.45, 13.0], ["Al", -2.69, 1, 6, 2.53, 2.59, 15.3], ["Al", -0.02, 1, 8, 2.72, 2.75, 16.0], ["Al", -1.85, 1, 8, 2.43, 2.55, 12.9], ["Al", 1.97, 1, 8, 2.44, 2.52, 12.5], ["Rh", -3.19, 1, 8, 2.51, 2.56, 13.1], ["Rh", -2.32, 1, 8, 2.53, 2.63, 14.2], ["Rh", "bulk", null, 8, 2.58, 2.58, 13.2], ["Al", "bulk", null, 8, 2.58, 2.58, 13.2]]}, "r²SCAN_other_forms": [{"repeat_in_coincidence_cells": 1, "boundary_energy_J_m2": 1.385, "excess_volume_A3_per_A2": 0.34}, {"repeat_in_coincidence_cells": 1, "boundary_energy_J_m2": 1.428, "excess_volume_A3_per_A2": 0.36}], "r²SCAN_structure": {"about": "The relaxed bicrystal, in Cartesian Å. One boundary lies at z = 17.07, and the other at about 0.", "cell": [[2.979, 0.0, 0.0], [0.0, 19.072, 0.0], [0.0, 0.0, 34.133]], "atoms": ["Rh 1.49 17.72 0.01", "Al 0.00 15.61 0.01", "Rh 1.49 13.60 0.04", "Rh 1.49 7.45 0.52", "Al 0.00 9.47 1.32", "Rh 1.49 11.45 1.60", "Al 0.00 13.49 1.97", "Rh 1.49 15.62 2.09", "Al 0.00 17.69 2.11", "Rh 1.49 0.72 2.13", "Al 0.00 2.85 2.15", "Rh 1.49 4.92 2.29", "Al 0.00 7.01 2.64", "Rh 1.49 9.08 3.30", "Al 0.00 11.19 3.58", "Rh 1.49 13.32 3.97", "Al 0.00 15.42 4.13", "Rh 1.49 17.54 4.22", "Al 0.00 0.56 4.27", "Rh 1.49 2.64 4.37", "Al 0.00 4.72 4.49", "Rh 1.49 6.74 4.87", "Al 0.00 8.86 5.32", "Rh 1.49 10.99 5.68", "Al 0.00 13.09 5.99", "Rh 1.49 15.21 6.19", "Al 0.00 17.31 6.32", "Rh 1.49 0.33 6.42", "Al 0.00 2.42 6.51", "Rh 1.49 4.47 6.72", "Al 0.00 6.56 6.98", "Rh 1.49 8.65 7.38", "Al 0.00 10.76 7.72", "Rh 1.49 12.89 8.04", "Al 0.00 14.98 8.28", "Rh 1.49 17.07 8.42", "Al 0.00 0.09 8.53", "Rh 1.49 2.18 8.66", "Al 0.00 4.26 8.83", "Rh 1.49 6.34 9.10", "Al 0.00 8.46 9.45", "Rh 1.49 10.58 9.79", "Al 0.00 12.67 10.13", "Rh 1.49 14.76 10.37", "Al 0.00 16.84 10.55", "Rh 1.49 18.92 10.64", "Al 0.00 1.94 10.77", "Rh 1.49 4.03 10.93", "Al 0.00 6.14 11.17", "Rh 1.49 8.23 11.51", "Al 0.00 10.34 11.84", "Rh 1.49 12.48 12.22", "Al 0.00 14.53 12.57", "Rh 1.49 16.61 12.67", "Al 0.00 18.68 12.78", "Rh 1.49 1.69 12.86", "Al 0.00 3.81 13.00", "Rh 1.49 5.92 13.21", "Al 0.00 8.06 13.67", "Rh 1.49 10.18 13.88", "Al 0.00 12.25 14.38", "Rh 1.49 14.26 14.75", "Al 0.00 16.34 14.88", "Rh 1.49 18.45 14.92", "Al 0.00 1.49 14.97", "Rh 1.49 3.56 15.02", "Al 0.00 5.77 15.22", "Rh 1.49 7.86 15.71", "Al 0.00 9.98 15.90", "Al 0.00 13.83 17.05", "Rh 1.49 16.15 17.05", "Al 0.00 18.28 17.06", "Rh 1.49 1.36 17.07", "Al 0.00 3.47 17.08", "Rh 1.49 5.47 17.11", "Rh 1.49 11.62 17.59", "Al 0.00 9.60 18.39", "Rh 1.49 7.62 18.67", "Al 0.00 5.58 19.04", "Rh 1.49 3.46 19.16", "Al 0.00 1.38 19.17", "Rh 1.49 18.36 19.20", "Al 0.00 16.23 19.22", "Rh 1.49 14.15 19.36", "Al 0.00 12.07 19.71", "Rh 1.49 9.99 20.37", "Al 0.00 7.89 20.65", "Rh 1.49 5.75 21.03", "Al 0.00 3.65 21.19", "Rh 1.49 1.53 21.29", "Al 0.00 18.51 21.34", "Rh 1.49 16.43 21.44", "Al 0.00 14.35 21.56", "Rh 1.49 12.33 21.94", "Al 0.00 10.21 22.39", "Rh 1.49 8.08 22.74", "Al 0.00 5.98 23.05", "Rh 1.49 3.86 23.25", "Al 0.00 1.76 23.38", "Rh 1.49 18.74 23.48", "Al 0.00 16.65 23.58", "Rh 1.49 14.60 23.78", "Al 0.00 12.51 24.04", "Rh 1.49 10.42 24.45", "Al 0.00 8.31 24.79", "Rh 1.49 6.18 25.10", "Al 0.00 4.09 25.34", "Rh 1.49 2.00 25.49", "Al 0.00 18.98 25.60", "Rh 1.49 16.89 25.73", "Al 0.00 14.81 25.89", "Rh 1.49 12.73 26.17", "Al 0.00 10.62 26.52", "Rh 1.49 8.49 26.86", "Al 0.00 6.40 27.20", "Rh 1.49 4.31 27.44", "Al 0.00 2.24 27.61", "Rh 1.49 0.15 27.71", "Al 0.00 17.13 27.83", "Rh 1.49 15.04 28.00", "Al 0.00 12.93 28.24", "Rh 1.49 10.84 28.58", "Al 0.00 8.73 28.91", "Rh 1.49 6.59 29.28", "Al 0.00 4.54 29.63", "Rh 1.49 2.46 29.73", "Al 0.00 0.39 29.85", "Rh 1.49 17.38 29.92", "Al 0.00 15.26 30.07", "Rh 1.49 13.15 30.28", "Al 0.00 11.01 30.73", "Rh 1.49 8.89 30.95", "Al 0.00 6.83 31.44", "Rh 1.49 4.81 31.81", "Al 0.00 2.73 31.95", "Rh 1.49 0.62 31.99", "Al 0.00 17.58 32.04", "Rh 1.49 15.51 32.09", "Al 0.00 13.30 32.28", "Rh 1.49 11.21 32.77", "Al 0.00 9.09 32.96", "Al 0.00 5.24 34.11", "Rh 1.49 2.92 34.12", "Al 0.00 0.79 34.13"]}, "notes_on_the_results": {"doubts": ["Few or none of the search's random starts led straight to this form, so a lower one may well exist."]}, "run_times": ["search for the boundary's low forms, on the learned potential NEP89 (in LAMMPS) and the learned potential PET-MAD, 4 runs: 1,475 to 1,857 s each on 16 vCPUs (AMD EPYC).", "r²SCAN relaxation of the bulk, in our DFT code (2 atoms): 17 s on 16 vCPUs (AMD EPYC).", "r²SCAN relaxation of one form of the boundary, with single points of it and of the perfect crystal, in our DFT code, 3 runs (132 to 144 atoms): 183 to 348 s each on 32 vCPUs (AMD EPYC).", "r²SCAN relaxation of one form of the boundary, with single points of it and of the perfect crystal, in our DFT code (128 atoms): 546 s on 16 vCPUs (AMD EPYC).", "r²SCAN single points of the bicrystal and the perfect crystal, in our DFT code, 3 runs (132 to 144 atoms): 53 to 110 s each on one H100.", "search for the weakest cut, on the learned potential PET-MAD (144 atoms): 94 s on 16 vCPUs (AMD EPYC).", "r²SCAN relaxation and single point of the cleaved cell, in our DFT code (144 atoms): 835 s on 32 vCPUs (AMD EPYC).", "PBEsol relaxation of the bulk, in our DFT code (2 atoms): 13 s on 16 vCPUs (AMD EPYC).", "PBEsol single points of the bicrystal and the perfect crystal, in our DFT code (144 atoms): 41 s on one H100.", "PBEsol single point of the cleaved cell, in our DFT code (144 atoms): 344 s on 32 vCPUs (AMD EPYC).", "RPBE relaxation of the bulk, in our DFT code (2 atoms): 14 s on 16 vCPUs (AMD EPYC).", "RPBE single points of the bicrystal and the perfect crystal, in our DFT code (144 atoms): 50 s on one H100.", "RPBE single point of the cleaved cell, in our DFT code (144 atoms): 436 s on 32 vCPUs (Intel Xeon).", "search for the perfect crystal's weakest flat cut, on the learned potential PET-MAD (62 atoms): 20 s on 8 vCPUs (Intel Xeon).", "r²SCAN relaxation and single point of the cleaved cell, in our DFT code (62 atoms): 28 s on one H100."]}